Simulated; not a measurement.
{"material": "amorphous Si₅₁La₄₉ oxynitride with 14% N", "family": "silicate, aluminate and oxynitride glasses", "design": {"Al": 0, "Mg": 0, "Sr": 0, "La": 49, "Y": 0, "Sc": 0, "Ta": 0, "Ti": 0, "nitrogen": 14}, "nominal_atomic_percent": {"Si": 19.32, "La": 18.56, "O": 53.43, "N": 8.7}, "method": "One small cell of this glass, which a learned potential quenched from the melt. r²SCAN in the DFT code relaxed the atoms without spin, in a cell whose volume the potential had set, and HSE06 was run on the result. A gap lies between a cell's highest filled and lowest empty levels at Γ, so tail and defect states count. The formation energy is from the elements' crystals and O₂ and N₂ molecules, with no correction. The quench is many orders of magnitude faster than any real melt's, and the glass has no hydrogen or pores, so a deposited film may be denser or lighter. This composition may crystallise, unmix or lose nitrogen when it is really melted.", "check_against_measurements": "None of these values has been checked against measurements.", "atoms_in_the_cell": {"La": 15, "N": 7, "O": 42, "Si": 15}, "shows_crystalline_order": false, "formation_energy_ev_per_atom": -3.071, "r2scan_gap_ev": 3.605, "hse06_gap_ev": 4.694, "relaxation": {"converged": true, "steps": 8, "energy_change_ev": -0.153, "largest_force_left_ev_per_angstrom": 0.042}, "structure_from_the_learned_potential": {"cubic_cell_side_angstrom": 10.502, "positions_angstrom": {"La": [[9.694, 1.778, 2.942], [7.826, 9.088, 1.559], [2.692, 3.017, 3.278], [5.553, 0.136, 4.827], [1.981, 9.712, 5.22], [7.45, 1.678, 7.844], [10.035, 6.019, 4.339], [5.273, 6.937, 3.839], [3.244, 3.72, 7.167], [8.837, 8.448, 7.904], [10.193, 4.352, 8.22], [2.036, 2.316, 10.293], [6.78, 5.256, 0.016], [1.576, 8.569, 9.684], [4.825, 7.837, 7.644]], "N": [[4.283, 9.611, 0.521], [6.906, 3.202, 1.422], [5.985, 0.466, 2.36], [3.742, 7.089, 9.934], [5.303, 10.302, 8.14], [1.034, 6.742, 0.822], [4.126, 1.927, 1.381]], "O": [[9.127, 5.602, 10.279], [2.817, 9.513, 7.785], [3.451, 1.692, 8.574], [4.566, 8.571, 5.397], [6.236, 1.131, 10.256], [8.918, 4.009, 3.247], [1.463, 7.462, 5.285], [1.106, 2.36, 1.899], [6.674, 3.053, 4.15], [8.86, 5.543, 6.51], [0.888, 1.945, 4.775], [3.333, 7.335, 2.124], [1.704, 5.323, 3.169], [9.623, 8.171, 10.204], [7.51, 4.169, 8.28], [1.055, 5.095, 6.285], [7.018, 8.638, 3.95], [2.172, 4.617, 9.174], [5.771, 7.383, 1.414], [4.753, 4.666, 9.334], [8.913, 0.104, 8.853], [6.288, 5.117, 5.964], [6.691, 5.413, 2.965], [9.946, 2.412, 9.697], [3.597, 0.81, 6.098], [4.262, 4.102, 4.803], [9.109, 0.545, 0.977], [3.137, 4.957, 1.041], [0.351, 0.119, 6.559], [9.302, 2.392, 6.559], [3.19, 6.306, 7.044], [9.16, 10.083, 3.687], [3.392, 10.469, 3.231], [0.715, 7.259, 7.858], [5.672, 2.547, 6.44], [1.219, 2.591, 7.376], [9.155, 8.043, 5.471], [6.978, 6.741, 7.949], [0.837, 0.242, 10.08], [9.091, 7.074, 2.059], [6.734, 8.974, 9.88], [7.641, 10.137, 6.02]], "Si": [[7.413, 5.365, 7.168], [5.613, 10.139, 9.811], [4.294, 0.269, 1.903], [3.761, 0.371, 7.686], [1.626, 6.582, 6.65], [9.869, 6.803, 0.635], [5.909, 1.848, 1.271], [7.322, 3.946, 2.892], [2.174, 6.104, 1.832], [3.425, 5.389, 9.93], [4.338, 7.868, 0.828], [8.321, 9.245, 4.798], [9.798, 0.814, 10.027], [5.749, 3.683, 5.315], [0.282, 1.728, 6.33]]}}, "structure_relaxed_by_dft": {"cubic_cell_side_angstrom": 10.502, "positions_angstrom": {"La": [[9.645, 1.798, 2.901], [7.809, 9.103, 1.567], [2.65, 3.033, 3.319], [5.572, 0.145, 4.844], [2.009, 9.701, 5.233], [7.484, 1.708, 7.906], [10.034, 6.006, 4.315], [5.189, 6.944, 3.83], [3.254, 3.704, 7.174], [8.925, 8.461, 7.819], [10.208, 4.329, 8.228], [2.078, 2.295, 10.333], [6.821, 5.274, 0.094], [1.572, 8.559, 9.661], [4.875, 7.853, 7.671]], "N": [[4.236, 9.649, 0.521], [6.936, 3.161, 1.456], [5.987, 0.442, 2.356], [3.715, 7.119, 9.935], [5.285, 10.302, 8.127], [1.019, 6.718, 0.812], [4.108, 1.93, 1.419]], "O": [[9.143, 5.587, 10.244], [2.808, 9.531, 7.761], [3.459, 1.689, 8.59], [4.576, 8.59, 5.407], [6.188, 1.148, 10.258], [8.875, 4.055, 3.28], [1.497, 7.438, 5.261], [1.082, 2.397, 1.917], [6.671, 3.016, 4.179], [8.914, 5.523, 6.494], [0.861, 1.968, 4.755], [3.291, 7.401, 2.121], [1.735, 5.363, 3.181], [9.632, 8.156, 10.184], [7.55, 4.198, 8.282], [1.117, 5.057, 6.274], [6.987, 8.571, 3.95], [2.206, 4.617, 9.194], [5.732, 7.427, 1.445], [4.8, 4.706, 9.385], [8.932, 0.077, 8.838], [6.331, 5.111, 5.973], [6.588, 5.374, 2.914], [9.855, 2.399, 9.658], [3.597, 0.848, 6.095], [4.284, 4.067, 4.854], [9.117, 0.53, 0.963], [3.174, 5.0, 1.065], [0.335, 0.112, 6.501], [9.297, 2.371, 6.566], [3.227, 6.321, 7.039], [9.024, 10.129, 3.667], [3.408, 10.432, 3.256], [0.732, 7.226, 7.812], [5.707, 2.556, 6.504], [1.221, 2.566, 7.367], [9.204, 8.029, 5.378], [7.052, 6.783, 7.889], [0.85, 0.275, 10.074], [9.056, 7.021, 2.024], [6.661, 8.966, 9.902], [7.642, 10.033, 6.049]], "Si": [[7.462, 5.382, 7.161], [5.577, 10.157, 9.8], [4.287, 0.269, 1.933], [3.752, 0.387, 7.676], [1.669, 6.557, 6.615], [9.86, 6.79, 0.613], [5.895, 1.842, 1.289], [7.287, 3.934, 2.925], [2.174, 6.132, 1.828], [3.45, 5.407, 9.952], [4.309, 7.908, 0.822], [8.286, 9.201, 4.771], [9.8, 0.808, 10.015], [5.773, 3.674, 5.359], [0.278, 1.725, 6.313]]}}, "run_times": ["a learned potential's quench at 7 K/ps in LAMMPS, 4 melts to a run, 4 runs (401 to 404 atoms): 2,906 to 3,368 s each on 4 vCPUs (Intel Xeon).", "a learned potential's quench of 6 small cells in LAMMPS (79 atoms): 244 s on 4 vCPUs (AMD EPYC).", "r²SCAN relaxation, 6 runs (79 to 82 atoms): 41 to 98 s each on 16 vCPUs (Intel Xeon).", "r²SCAN single point, 6 runs (79 to 82 atoms): 8 to 13 s each on 16 vCPUs (Intel Xeon).", "HSE06 single point, 6 runs (79 to 82 atoms): 26 to 56 s each on 16 vCPUs (Intel Xeon)."]}